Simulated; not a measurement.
{"formula": "Hf6RhIr5", "space_group": "C2/m", "property": "orbital make-up of the electronic states", "method": {"name": "r²SCAN, with Löwdin's projections of the states", "program": "our DFT code", "known_error": "In our tests on 61 crystals, our DFT code and VASP agreed within 0.05 eV on a centre and 1 point on a share nine times in ten, but another choice of orbitals often changes a share by 10 to 60% of itself, and typically moves a centre by 0.1 eV, or by 0.3 for an early metal's d and 0.7 for a metal's p."}, "notes": ["Our DFT code projects the states on free atoms' orbitals, made orthogonal by Löwdin's method, and our own script averages over energy, so counts and shares are approximate.", "A shell's centre is the mean energy of the middle 80% of its filled states, over all its element's atoms, and its marks are the means around their 10% and 90% points. Its count includes its share of the bonds, so a formally empty shell has one too.", "Energies are from the Fermi level, and states are counted down to −12 eV, or −17 for Hf 5d. A shell may have gaps between its marks, so its centre is a mean and needn't be a level. Weight in a distant band can pull a mark far out, and the centre too.", "Densities of states are of both spins, and are converged to about 5%, except beside narrow peaks and in dips. Those at the Fermi level are averaged over about 0.1 eV, so beside a steep edge they take in its tail.", "The rest of the states lies in shells that aren't named, such as most elements' outer s, or in no orbital, as between the atoms. Most metals' empty p shells aren't projected on, so their neighbours' counts and shares take in part of that weight.", "These states are calculated without spin–orbit coupling, which would split Hf 5d and Ir 5d."], "structure": {"cell": {"a": 15.476, "b": 4.386, "c": 6.437, "beta": 102.03}, "sites": [["Hf", "4i", 0.1764, 0, 0.3391], ["Hf", "4i", 0.1757, 0, 0.8371], ["Hf", "4i", 0.5002, 0, 0.2495], ["Rh", "2a", 0, 0, 0], ["Ir", "2c", 0, 0, 0.5], ["Ir", "4i", 0.356, 0, 0.4279], ["Ir", "4i", 0.3556, 0, 0.9278]], "relaxed_in": "r²SCAN", "starting_structure": "a guess, made by putting other elements into another crystal's structure, and relaxing or resizing it with learned potentials"}, "values": {"filled_shells": {"Hf 5d": {"electrons_per_atom": 2.9, "centre_eV": -3.04, "lower_mark_eV": -5.2, "upper_mark_eV": -0.6}, "Rh 4d": {"electrons_per_atom": 8.3, "centre_eV": -2.77, "lower_mark_eV": -4.7, "upper_mark_eV": -1.4}, "Ir 5d": {"electrons_per_atom": 8.0, "centre_eV": -3.26, "lower_mark_eV": -4.8, "upper_mark_eV": -1.6}}, "states_at_the_fermi_level_per_eV_per_atom": 0.36, "mean_states_per_eV_per_atom_in_ranges_from_the_fermi_level": {"−1.5 to 0 eV": 0.56, "−0.3 to 0 eV": 0.45, "0 to 0.3 eV": 0.31, "0 to 1.5 eV": 0.47}, "shares_at_the_fermi_level_percent": {"Hf 5d": 51, "Ir 5d": 18, "Rh 4d": 6, "the rest": 24}, "states_at_the_fermi_level_per_eV_per_atom_of_its_element": {"Hf 5d": 0.37, "Rh 4d": 0.27, "Ir 5d": 0.16}}, "ground_state": {"method": "r²SCAN", "program": "our DFT code", "energy_above_hull_meV_per_atom": 3, "magnetic_order": "none"}, "notes_on_the_results": {"notes": ["Within 1.5 eV of the Fermi level the density of states, per eV and atom and averaged over about 0.1 eV, is highest (0.92) at the lower end of that range. Within 1.5 eV of the Fermi level it is lowest (0.29) at +0.70 eV."]}, "run_times": {"this_property": ["Our DFT code, r²SCAN single point with density of states (12 atoms, 486 k-points, 2,816-point k-mesh for the density of states): 3.8 min on 16 vCPUs (Intel Xeon)."]}}